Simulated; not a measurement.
{"formula": "Sc8CoAl3", "space_group": "P6_3mc", "property": "orbital make-up of the electronic states", "method": {"name": "r²SCAN, with Löwdin's projections of the states", "program": "our DFT code", "known_error": "In our tests on 61 crystals, our DFT code and VASP agreed within 0.05 eV on a centre and 1 point on a share nine times in ten, but another choice of orbitals often changes a share by 10 to 60% of itself, and typically moves a centre by 0.1 eV, or by 0.3 for an early metal's d and 0.7 for a metal's p."}, "notes": ["Our DFT code projects the states on free atoms' orbitals, made orthogonal by Löwdin's method, and our own script averages over energy, so counts and shares are approximate.", "A shell's centre is the mean energy of the middle 80% of its filled states, over all its element's atoms, and its marks are the means around their 10% and 90% points. Its count includes its share of the bonds, so a formally empty shell has one too.", "Energies are from the Fermi level, and states are counted down to −12 eV, or −17 for Sc 3d and Al 3p. A shell may have gaps between its marks, so its centre is a mean and needn't be a level. Weight in a distant band can pull a mark far out, and the centre too.", "Densities of states are of both spins, and are converged to about 5%, except beside narrow peaks and in dips. Those at the Fermi level are averaged over about 0.1 eV, so beside a steep edge they take in its tail.", "The rest of the states lies in shells that aren't named, such as most elements' outer s, or in no orbital, as between the atoms. Most metals' empty p shells aren't projected on, so their neighbours' counts and shares take in part of that weight.", "The d shell of Sc is wide enough to take in part of the neighbours' states, so its weight in the filled states and at the Fermi level can be too high."], "caution": "The crystal's structure or ground state is in some doubt; see the notes after the results.", "structure": {"cell": {"a": 9.549, "c": 6.285}, "sites": [["Sc", "2a", 0, 0, 0], ["Sc", "2b", "1/3", "2/3", 0.1101], ["Sc", "6c", 0.1765, 0.8235, 0.7724], ["Sc", "6c", 0.4717, 0.5283, 0.4894], ["Co", "2b", "1/3", "2/3", 0.7072], ["Al", "6c", 0.1631, 0.8369, 0.2493]], "relaxed_in": "r²SCAN", "starting_structure": "a guess, made by putting other elements into another crystal's structure, and relaxing or resizing it with learned potentials"}, "values": {"filled_shells": {"Sc 3d": {"electrons_per_atom": 1.9, "centre_eV": -1.28, "lower_mark_eV": -3.3, "upper_mark_eV": -0.3}, "Co 3d": {"electrons_per_atom": 7.9, "centre_eV": -1.72, "lower_mark_eV": -2.4, "upper_mark_eV": -1.0}, "Al 3p": {"electrons_per_atom": 2.8, "centre_eV": -1.79, "lower_mark_eV": -3.6, "upper_mark_eV": -0.6}}, "states_at_the_fermi_level_per_eV_per_atom": 0.21, "mean_states_per_eV_per_atom_in_ranges_from_the_fermi_level": {"−1.5 to 0 eV": 0.99, "−0.3 to 0 eV": 0.76, "0 to 0.3 eV": 0.38, "0 to 1.5 eV": 0.99}, "shares_at_the_fermi_level_percent": {"Sc 3d": 68, "Al 3p": 12, "Co 3d": 4, "the rest": 16}, "states_at_the_fermi_level_per_eV_per_atom_of_its_element": {"Sc 3d": 0.22, "Co 3d": 0.099, "Al 3p": 0.099}}, "ground_state": {"method": "r²SCAN", "program": "our DFT code", "energy_above_hull_meV_per_atom": 0, "magnetic_order": "antiferromagnetic", "kind_of_order_is_decided_in_this_method": false}, "notes_on_the_results": {"notes": ["Within 1.5 eV of the Fermi level the density of states, per eV and atom and averaged over about 0.1 eV, is highest (1.63) at +1.20 eV. Within 1.5 eV of the Fermi level it is lowest (0.21) at the Fermi level.", "The remaining notes are on the crystal's structure and ground state.", "The magnetic order is undecided, since the lowest states are too close to rank with confidence. DFT often gives a metal weak moments that the real one lacks, so this one's may not be real."]}, "run_times": {"this_property": ["Our DFT code, r²SCAN single point with density of states (48 atoms, 75 k-points, 384-point k-mesh for the density of states, spin-polarised): 47 min on 16 vCPUs (AMD EPYC)."]}}